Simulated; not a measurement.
{"formula": "TaNbGe", "space_group": "Pnma", "property": "orbital make-up of the electronic states", "method": {"name": "r²SCAN, with Löwdin's projections of the states", "program": "our DFT code", "known_error": "In our tests on 61 crystals, our DFT code and VASP agreed within 0.05 eV on a centre and 1 point on a share nine times in ten, but another choice of orbitals often changes a share by 10 to 60% of itself, and typically moves a centre by 0.1 eV, or by 0.3 for an early metal's d and 0.7 for a metal's p."}, "notes": ["Our DFT code projects the states on free atoms' orbitals, made orthogonal by Löwdin's method, and our own script averages over energy, so counts and shares are approximate.", "A shell's centre is the mean energy of the middle 80% of its filled states, over all its element's atoms, and its marks are the means around their 10% and 90% points. Its count includes its share of the bonds, so a formally empty shell has one too.", "Energies are from the Fermi level, and states are counted down to −17 eV. A shell may have gaps between its marks, so its centre is a mean and needn't be a level. Weight in a distant band can pull a mark far out, and the centre too.", "Densities of states are of both spins, and are converged to about 5%, except beside narrow peaks and in dips. Those at the Fermi level are averaged over about 0.1 eV, so beside a steep edge they take in its tail.", "The rest of the states lies in shells that aren't named, such as most elements' outer s, or in no orbital, as between the atoms. Most metals' empty p shells aren't projected on, so their neighbours' counts and shares take in part of that weight.", "These states are calculated without spin–orbit coupling, which would split Ta 5d."], "structure": {"cell": {"a": 6.799, "b": 3.543, "c": 8.478}, "sites": [["Ta", "4c", 0.1383, 0.25, 0.0633], ["Nb", "4c", 0.0467, 0.25, 0.6725], ["Ge", "4c", 0.2464, 0.25, 0.3603]], "relaxed_in": "r²SCAN", "starting_structure": "a guess, made by putting other elements into another crystal's structure, and relaxing or resizing it with learned potentials"}, "values": {"filled_shells": {"Ta 5d": {"electrons_per_atom": 4.1, "centre_eV": -2.58, "lower_mark_eV": -6.0, "upper_mark_eV": -1.0}, "Nb 4d": {"electrons_per_atom": 4.3, "centre_eV": -2.48, "lower_mark_eV": -5.8, "upper_mark_eV": -0.8}, "Ge 4s": {"electrons_per_atom": 1.2, "centre_eV": -9.98, "lower_mark_eV": -10.9, "upper_mark_eV": -7.0}, "Ge 4p": {"electrons_per_atom": 2.9, "centre_eV": -3.93, "lower_mark_eV": -5.8, "upper_mark_eV": -1.9}}, "states_at_the_fermi_level_per_eV_per_atom": 0.34, "mean_states_per_eV_per_atom_in_ranges_from_the_fermi_level": {"−1.5 to 0 eV": 0.5, "−0.3 to 0 eV": 0.33, "0 to 0.3 eV": 0.36, "0 to 1.5 eV": 0.59}, "shares_at_the_fermi_level_percent": {"Nb 4d": 55, "Ta 5d": 33, "Ge 4p": 7, "Ge 4s": 1, "the rest": 4}, "states_at_the_fermi_level_per_eV_per_atom_of_its_element": {"Ta 5d": 0.33, "Nb 4d": 0.56, "Ge 4s": 0.006, "Ge 4p": 0.066}}, "ground_state": {"method": "r²SCAN", "program": "our DFT code", "energy_above_hull_meV_per_atom": 0, "magnetic_order": "none"}, "notes_on_the_results": {"notes": ["Within 1.5 eV of the Fermi level the density of states, per eV and atom and averaged over about 0.1 eV, is highest (1.05) at the lower end of that range. Within 1.5 eV of the Fermi level it is lowest (0.26) at −0.45 eV."]}, "run_times": {"this_property": ["Our DFT code, r²SCAN single point with density of states (12 atoms, 300 k-points, 1,520-point k-mesh for the density of states): 40 s on 16 vCPUs (AMD EPYC)."]}}